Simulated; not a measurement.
{"reaction": "Si(CH3)3(OCH3) + SiH(OSiH3)3 → SiH(CH3)3 + Si(OCH3)(OSiH3)3", "site": "SiH(OSiH3)3 stands for a hydride. The surface is silica.", "what": "Exchange. It breaks Si–O and Si–H, and makes Si–H and Si–O.", "about": "In area-selective deposition, unwanted growth often starts at a few sites or flaws of the surface that should stay bare. This is one first reaction at such a site, of a precursor, a fragment of one, an inhibitor, a co-reactant or a by-product. The second reactant is a small molecule that stands for one site of a surface, and its other groups only cap the bonds that would go on into the solid. It's free in the gas, so it lacks the solid's stiffness, crowding and neighbouring sites, and a cap that bends round and binds can set a value or a trend. Each molecule is taken as a monomer, though some dimerise, as many of Al's do. The entropies and rates are those of two free molecules, so they don't give a chance of sticking to a surface. The reaction was listed by rule, so the same pair may react faster in another way, and its molecules may never have been made. A complex may be held by a cap, and needn't be the lowest. Formulas show which atoms were joined at the start, and no multiple bonds.", "method": {"program": "PySCF 2.15.1, in Gaussian basis sets with density fitting. Elements beyond Kr have scalar-relativistic core potentials, and lighter ones no relativity.", "search": "The learned potential OrbMol-v2 searched each molecule's shapes, conformers and spins. It sought the path from random guesses with the bonds half made, and by drawing the free molecules together, and followed each saddle down on both sides. Isomers of one complex are taken to interconvert freely.", "structures": "The lowest few forms of each molecule and the lowest path's saddles were relaxed in ωB97X-D3(BJ), in def2-TZVP with def2-SVP on C and H. So were that path's intermediates, and the reactants' complex and the deepest one where the potential binds them by over 34 kJ/mol, in one whole spin. That functional also gave the harmonic vibrations (by finite differences), the dipoles, the Mayer bond orders and the Hirshfeld charges, whose free atoms are spherical, spin-restricted Hartree–Fock ones.", "energies": "Single points on those structures in def2-TZVPD, with no counterpoise correction. ωB97M-V is the main method, and each molecule has the spin that is lowest in it. Open shells are unrestricted, and so is a singlet saddle, pair's complex or molecule with a partly filled d shell, where ωB97X-D3(BJ) finds that lower. Those states were tested for stability only in that functional, from which the others start. The d⁰ molecules of Cr, Ru and Os were tested too, unless a doubt says otherwise, but are taken as open shells only where all four functionals prefer that by 8 kJ/mol or more, since exact exchange favours it. Other singlet molecules are restricted and untested. r²SCAN has no exact exchange, and usually puts barriers too low. Spin–orbit coupling is left out, but for the levels of free O, OH and halogen atoms, which are from separate first-order PBE0 runs in our DFT code.", "CCSD(T)": "On restricted Hartree–Fock orbitals with a frozen core, in def2-TZVPP, plus MP2's change on going to def2-QZVPP. It isn't extrapolated to a complete basis. Transition metals' outer s and p shells, and the d shells of Ga to Br and In to I, are correlated in these valence bases with no counterpoise correction, which overbinds their saddles and complexes (by up to 26 kJ/mol, or 39%, in a few tests in MP2).", "thermal_terms": "Ideal gases at 1 bar, of rigid rotors with unscaled harmonic vibrations, each in one conformer. The entropy of modes under about 100 cm⁻¹ is damped by Grimme's formula. All the methods share these terms.", "rates": "Transition-state theory from the free reactants over each saddle, with Eckart's tunnelling. That is in series with their meeting, as hard spheres 5 Å across, and with the products' parting, by detailed balance with such a meeting (or for a single product, with its falling apart at kT/h). They're forward rates, in the limit of high pressure, with any complex in a steady state. An error of 10 kJ/mol changes one eightfold at 300 °C. The shared entropies' error can be tenfold too, and isn't in the spread."}, "known_errors": ["Against measurements on small molecules, ωB97M-V missed three of our five marks. Its reaction enthalpies are off by 7 kJ/mol on average (8%) in 27 cases with no transition metal, which passed, and by 20 (24%) in 14 with one, which missed. Its 16 rates of abstraction are off threefold on average, which passed. Its 12 other rates are off twentyfold, and their changes between like cases by 106%, which missed. The worst are its only two of transition metals: Ti(NMe2)4 with NH3 is ten million times too slow, for no known reason, and Fe(CO)4 with H2, which changes spin, 20,000 times too fast. Its 20 activation energies are off by 7 kJ/mol (42%), which missed. In that order CCSD(T), which lacks that Ti case, is off by 6%, 16%, elevenfold, eightfold and 21%. Four more cases have no calculated rate. Nearly all the rates are of silanes and germanes, and none is of Mo, W, Ru, Rh or Ir, nor of an exchange between centres, a silylation, an addition to an oxo or a transfer of O.", "In 47 random cases with a rate, most of them small, a separate search from other random starts gave one over ten times higher in 1 (2%), by 300,000 times, and over ten times lower in 2.", "DFT refines only the potential's lowest saddle for a stage, unless that fails. ", "No site's model was checked against a measurement on a surface. So a small difference between two sites may be chance."], "molecules": {"Si(CH3)3(OCH3)": {"spin": "singlet", "reacting_bonds": ["Si–O 1.66 Å, order 1.12"], "charges_e": ["Si +0.43"], "dipole_D": 1.14, "symmetry_number": 1}, "SiH(OSiH3)3": {"spin": "singlet", "reacting_bonds": ["Si–H 1.47 Å, order 0.97"], "charges_e": ["Si +0.56"], "dipole_D": 0.9, "symmetry_number": 3}, "SiH(CH3)3": {"spin": "singlet", "reacting_bonds": ["Si–H 1.49 Å, order 0.94"], "charges_e": ["Si +0.36"], "dipole_D": 0.64, "symmetry_number": 3}, "Si(OCH3)(OSiH3)3": {"spin": "singlet", "reacting_bonds": ["Si–O 1.62 Å, order 1.24"], "charges_e": ["Si +0.60"], "dipole_D": 1.13, "symmetry_number": 1}}, "reaction_enthalpy_at_298_K_kJ_mol": {"ωB97M-V": -13.8, "PW6B95-D3(BJ)": -12.7, "PBE0-D3(BJ)": -14.9, "r²SCAN-D4": -16.6, "CCSD(T)": -15.9, "range": "3.9 kJ/mol, 26% of their mean size", "signs": "agree"}, "of_which_zero_point_kJ_mol": -1.0, "reaction_entropy_at_298_K_J_mol_K": 5.8, "ωB97M-V_reaction_free_energy_at_1_bar_kJ_mol": {"100 °C": -15.6, "200 °C": -15.6, "300 °C": -15.5, "400 °C": -15.4}, "paths": [{"whole_spin": "singlet", "tries": 224, "path": "The lowest found. A lower one may exist.", "stages": [{"saddle_between": "the reactants' complex and the products' complex, by descents in DFT", "imaginary_mode_cm-1": "149i", "enthalpy_over_the_free_reactants_at_298_K_kJ_mol": {"ωB97M-V": 102.6, "PW6B95-D3(BJ)": 96.5, "PBE0-D3(BJ)": 95.1, "r²SCAN-D4": 96.8, "range": "7.5 kJ/mol, 8% of their mean size", "signs": "agree"}, "of_which_zero_point_kJ_mol": 9.1, "entropy_at_298_K_J_mol_K": -213.2, "parting": ["Si–O 1.97 Å, order 0.48", "Si–H 1.69 Å, order 0.37"], "forming": ["Si–H 1.66 Å, order 0.53", "Si–O 1.73 Å, order 0.84"], "charge_on_the_first_reactants_atoms_e": 0.14, "structure_Å": "C 0.00 0.00 0.00; H 1.04 -0.22 0.26; H -0.62 -0.90 0.10; H -0.04 0.37 -1.03; O -0.52 1.00 0.88; Si -1.45 0.90 2.62; C -2.99 1.64 3.42; H -3.44 0.94 4.14; H -3.76 1.86 2.66; H -2.76 2.58 3.94; C -0.06 0.67 3.85; H 0.20 1.62 4.33; H -0.37 -0.05 4.62; H 0.84 0.28 3.36; C -2.11 -0.82 2.16; H -2.70 -1.18 3.01; H -1.31 -1.56 1.98; H -2.77 -0.80 1.28; Si 2.71 3.08 1.94; H 3.24 3.47 3.27; H 3.19 1.72 1.61; H 3.19 4.04 0.92; O 1.07 3.09 2.06; Si -0.04 2.66 0.92; H -1.11 2.47 2.21; O -1.06 3.82 0.36; Si -2.36 4.61 0.98; H -2.16 4.96 2.40; H -2.55 5.85 0.18; H -3.57 3.76 0.85; O 0.97 2.55 -0.41; Si 1.18 3.59 -1.66; H 1.34 4.99 -1.20; H 0.03 3.51 -2.61; H 2.41 3.17 -2.38"}]}], "rates": {"°C": [100, 200, 300, 400], "log10_rate_constant_cm3_per_molecule_and_s": {"ωB97M-V": [-31.9, -28.7, -26.6, -25.1], "PW6B95-D3(BJ)": [-31.1, -28.0, -26.0, -24.6], "PBE0-D3(BJ)": [-30.9, -27.9, -25.9, -24.5], "r²SCAN-D4": [-31.1, -28.1, -26.1, -24.6], "range": [1.0, 0.8, 0.7, 0.6]}, "ωB97M-V_log10_chance_per_collision": [-22.4, -19.2, -17.1, -15.6], "ωB97M-V_limited_at_300_°C_by": "a saddle", "ωB97M-V_tunnelling_factor_at_the_highest_saddle": [1.0, 1.0, 1.0, 1.0]}, "run_times": ["search over shapes, conformers and spins, with the learned potential OrbMol-v2, 4 runs (14 to 21 atoms): 17 to 102 s each on 4 vCPUs (AMD EPYC, Intel Xeon).", "ωB97X-D3(BJ) relaxations and vibrations, and single points in four functionals, in PySCF, 2 runs (17 to 18 atoms): 464 to 1,118 s each on 8 vCPUs (AMD EPYC).", "ωB97X-D3(BJ) relaxations and vibrations, and single points in four functionals, in PySCF (14 atoms): 213 s on 4 vCPUs (AMD EPYC).", "ωB97X-D3(BJ) relaxations and vibrations, and single points in four functionals, in PySCF (21 atoms): 1,387 s on 16 vCPUs (AMD EPYC).", "search for a reaction's path, with the learned potential OrbMol-v2, 2 runs (35 atoms): 2,811 to 2,820 s each on 16 vCPUs (AMD EPYC).", "ωB97X-D3(BJ) saddle search and vibrations, and single points in four functionals, in PySCF (35 atoms): 11,621 s on 32 vCPUs (AMD EPYC).", "CCSD(T) in a triple-zeta basis, and MP2 in that and a quadruple-zeta one, in PySCF, 2 runs (17 to 18 atoms): 1,438 to 2,697 s each on 16 vCPUs (AMD EPYC).", "CCSD(T) in a triple-zeta basis, and MP2 in that and a quadruple-zeta one, in PySCF (14 atoms): 525 s on 8 vCPUs (Intel Xeon).", "CCSD(T) in a triple-zeta basis, and MP2 in that and a quadruple-zeta one, in PySCF (21 atoms): 4,379 s on 32 vCPUs (AMD EPYC)."]}